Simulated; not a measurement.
{"formula": "K2HgF6", "space_group": "P-3m1", "property": "orbital make-up of the electronic states", "method": {"name": "r²SCAN, with Löwdin's projections of the states", "program": "our DFT code", "known_error": "In our tests on 61 crystals, our DFT code and VASP agreed within 0.05 eV on a centre and 1 point on a share nine times in ten, but another choice of orbitals often changes a share by 10 to 60% of itself, and typically moves a centre by 0.1 eV, or by 0.3 for an early metal's d and 0.7 for a metal's p."}, "notes": ["Our DFT code projects the states on free atoms' orbitals, made orthogonal by Löwdin's method, and our own script averages over energy, so counts and shares are approximate.", "A shell's centre is the mean energy of the middle 80% of its filled states, over all its element's atoms, and its marks are the means around their 10% and 90% points. Its count includes its share of the bonds, so a formally empty shell has one too.", "What a shell has below the lowest energy that is counted, as in the 2s bands of N, O and F, is left out, so its count can be short.", "Energies are from the valence-band top, and states are counted down to −12 eV, or −17 for K 3p and Hg 5d. A shell may have gaps between its marks, so its centre is a mean and needn't be a level. Weight in a distant band can pull a mark far out, and the centre too.", "The shares of the highest filled and the lowest empty state are means over any states that are degenerate with them. Those within 0.3 eV can differ, since a flatter band nearby can outweigh that state.", "The rest of the states lies in shells that aren't named, such as most elements' outer s, or in no orbital, as between the atoms. Most metals' empty p shells aren't projected on, so their neighbours' counts and shares take in part of that weight.", "These states are calculated without spin–orbit coupling, which would split Hg 5d.", "The remaining notes are on the crystal's structure and ground state.", "r²SCAN can choose the wrong magnetic order, or give one to a crystal that really has none."], "caution": "The crystal's structure or ground state is in some doubt; see the notes after the results.", "structure": {"cell": {"a": 5.957, "c": 4.547}, "sites": [["K", "2d", "1/3", "2/3", 0.2759], ["Hg", "1a", 0, 0, 0], ["F", "6i", 0.1725, 0.8275, 0.7649]], "relaxed_in": "r²SCAN", "starting_structure": "a guess, made by putting other elements into another crystal's structure, and relaxing or resizing it with learned potentials"}, "values": {"filled_shells": {"K 3p": {"electrons_per_atom": 6.0, "centre_eV": -9.88, "lower_mark_eV": -10.0, "upper_mark_eV": -9.8}, "Hg 5d": {"electrons_per_atom": 9.3, "centre_eV": -5.65, "lower_mark_eV": -6.7, "upper_mark_eV": -1.9}, "F 2p": {"electrons_per_atom": 5.6, "centre_eV": -1.82, "lower_mark_eV": -4.3, "upper_mark_eV": -0.9}}, "shares_within_0.3_eV_of_the_valence_band_top_percent": {"F 2p": 71, "Hg 5d": 28, "the rest": 1}, "shares_within_0.3_eV_of_the_conduction_band_bottom_percent": {"F 2p": 70, "Hg 5d": 28, "the rest": 2}, "shares_of_the_highest_filled_state_percent": {"F 2p": 72, "Hg 5d": 27, "the rest": 1}, "shares_of_the_lowest_empty_state_percent": {"F 2p": 68, "Hg 5d": 29, "the rest": 3}}, "ground_state": {"method": "r²SCAN", "program": "our DFT code", "energy_above_hull_meV_per_atom": 0, "magnetic_order": "antiferromagnetic"}, "notes_on_the_results": {"notes": ["The highest energy at which K 3p holds most of the states is −9.75 eV, and the next band begins 2.75 eV above that.", "The remaining notes are on the crystal's structure and ground state.", "Learned potentials relaxed some other structures of this formula and put them higher, and DFT didn't calculate them, so one may still be lower.", "At its size, the gap in r²SCAN is typically 20 to 40% too narrow, by our tests, and can be under half the real one."]}, "run_times": {"this_property": ["Our DFT code, r²SCAN single point with density of states (18 atoms, 90 k-points, 720-point k-mesh for the density of states, spin-polarised): 84 s on 16 vCPUs (Intel Xeon)."]}}